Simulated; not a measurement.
{"material": "Cmcm CrB(010) on Pnma NdScO₃(101)", "family": "metals on semiconductors and insulators", "design": {"substrate": "NdScO3", "film": "CrB", "fit": 1}, "method": "One abrupt interface between two stoichiometric slabs in vacuum, at 0 K, with the film strained to the substrate. Indices are on the axes of each space group's standard setting. Each crystal was relaxed beforehand in r²SCAN+rVV10 in VASP. The learned potential PET-MAD ranked its faces and endings, and with D3 chose the arrangement, and but for magnetic metals and some other magnets set the film's thinning and inner displacements and each slab's far face, which DFT holds as they are. r²SCAN+rVV10 in our DFT code (PAW, 480 eV, dipole correction) relaxed up to 6 Å on each side of the interface, and the same atoms of each slab alone, for up to three pairs of endings. The values are those of the pair with the highest work of separation less the cost of its two cuts, which is the potential's less what the bare slabs gain in DFT. Band edges are those of the unstrained bulk crystals in HSE06, plus any spin–orbit shift from r²SCAN in VASP, lined up by the atoms' potentials in each slab's middle, and followed to the interface along any field there.", "check_against_measurements": {"summary": "The barriers were compared with published measurements on 249 pairs, whatever face was measured and with a pair's two barriers related by its measured gap, and were 0.45 eV off for electrons and 0.53 for holes (root mean square), with the largest misses on wide gaps. Their differences between two substrates under one metal beat predicting none, though for electrons only narrowly without the gaps of over 5 eV, but those between two metals on one substrate didn't: they were 0.44 eV off against 0.38, though 70% of those measured at 0.2 eV or more had the right sign. The works were compared with those of 62 pairs, mostly from liquid drops on ceramics or glass and then raised by 28% (the median by which the solid metals' calculated surface energies exceed their liquids' measured surface tensions), and were 0.76 J/m² too high on average, most of all on nitrides, SiC and diamond, and their differences were worse than predicting none (1.04 against 0.54 J/m²). The dipole is unchecked. Where two metals' barriers were calculated to differ by 0.65 eV or more, the measured difference was typically a third of that, so a ranking of metals is the calculation's, and may not hold in real contacts. The 25 electron barriers that were calculated at 0.6 eV or less, with 1.5 eV or more for holes, were 0.5 eV too low on average. About a fifth of the library was added after this comparison: most of its magnets, ordered alloys and semimetals, every crystal of over 24 atoms, and those with Pr, Nd or a noble gas. Eleven electron barriers with those metals, seven of them Cr's, were then 0.77 eV off, or 0.43 without Cr on BN, which was 2.2 eV too low. Three more were stopped unfinished.", "properties": {"electron barrier": {"bar": "missed, with an error in a change of substrate of 0.63 eV, against a bar of 0.40 and 1.31 for predicting no change", "least_change_taken_as_resolved": "0.65 eV"}, "hole barrier": {"bar": "missed, with an error in a change of substrate of 0.80 eV, against a bar of 0.40 and 1.71 for predicting no change", "least_change_taken_as_resolved": "0.8 eV"}}, "failed": {"a barrier's change between two metals on one substrate": "an error of 0.44 eV, against a bar of 0.40 and 0.38 for predicting no change", "work of separation": "an error in a change of 1.04 J/m², against a bar of 0.45 and 0.54 for predicting no change"}}, "known_limit": "Against measurements of liquid metals on crystals with a gap, this method's works of separation did worse than predicting no change. They are those of ideal, clean faces, and can be many times the measured ones, above all on diamond, SiC and nitrides.", "warnings": ["The 4f electrons of Nd are held in the core, as for a trivalent atom, by pslibrary's PAW files with an added f projector that was set by agreement with VASP.", "In real NdScO₃, 4f levels can lie inside this gap, which may then be narrower by half an eV or more, and neither code has them.", "Nothing tests how far the two crystals would react in time, or whether this interface could be grown. Other faces, endings or oxygen contents can give very different values."], "caution": "Some of these results are doubtful; see the notes after them.", "substrate": {"formula": "NdScO3", "space_group": "Pnma", "lattice_lengths_A": [5.796, 8.004, 5.571], "face": "(101)", "cells_in_the_ending": 1, "outer_planes_before_relaxing": "O₃, Sc₄O at 0.5 Å, O₃ at 0.9 Å, Nd₂O₄ at 2.3 Å (the cut goes through a plane of O₄, and leaves it partly filled, with O₃)", "on_the_relaxed_bare_face": "each element's outermost atom lies at a depth of 0.0 Å for O, 0.2 Å for Sc and 1.9 Å for Nd", "hse06_gap_eV": 6.12, "r2scan_rvv10_gap_without_spin_orbit_coupling_eV": 4.91, "spin_orbit_coupling_included": true, "bare_ionisation_energy_eV": 5.91, "bare_electron_affinity_eV": -0.21}, "film": {"formula": "CrB", "space_group": "Cmcm", "lattice_lengths_A": [2.905, 7.79, 2.899], "face": "(010)", "cells_in_the_ending": 1, "outer_planes_before_relaxing": "Cr, B at 0.6 Å, B at 1.6 Å, Cr at 2.3 Å", "on_the_relaxed_bare_face": "each element's outermost atom lies at a depth of 0.0 Å for Cr and 0.5 Å for B", "note": "The lattice lengths are the unstrained crystal's, and the bare levels the strained film's.", "bare_work_function_eV": 4.38}, "fit": "8 cells of CrB(010) on 1 of NdScO₃(101), with [10-1] along [010], in 64.3 Å² and 196 atoms; the film is strained by −2.0% and −2.5% in the plane and +1.3% along its normal", "values": {"electron_barrier_eV": 2.96, "hole_barrier_eV": 3.16, "work_of_separation_J_per_m2": 2.95, "shortest_distance_across_A": 1.9, "interface_dipole_eV": 1.63}, "standard_errors": {}, "definitions": {"electron_barrier_eV": "The substrate's conduction edge less the Fermi level.", "hole_barrier_eV": "The Fermi level less the substrate's valence edge.", "work_of_separation_J_per_m2": "The energy to part the interface into two relaxed slabs, with the film still strained.", "shortest_distance_across_A": "The shortest distance between an atom of the substrate and one of the film.", "interface_dipole_eV": "How far joining raises the film's levels against the substrate's, from where a common vacuum level puts them."}, "search": ["the learned potential PET-MAD, with D3's dispersion, relaxed 48 placings of 6 pairs of endings, and has a work of separation of 3.30 J/m² for this one", "NdScO₃ ends, before relaxing and in one cell of its face, in O₃, Sc₄O at 0.5 Å, O₃ at 0.9 Å, Nd₂O₄ at 2.3 Å (the cut goes through a plane of O₄, and leaves it partly filled, with O₃)", "CrB ends, before relaxing and in one cell of its face, in Cr, B at 0.6 Å, B at 1.6 Å, Cr at 2.3 Å", "the potential has no spin, and was given La in place of Nd"], "other_endings": ["in the same DFT with CrB ending in B, Cr at 0.6 Å, Cr at 2.3 Å, B at 2.9 Å, which ranks 0.78 J/m² behind: electron barrier 2.75 eV, hole barrier 3.37 eV, dipole +2.47 eV and work of separation 1.85 J/m², with a bare work function of 5.00 eV for CrB and B–O nearest across (its joined cell's furthest atom, of O, moved 0.71 Å)", "in the same DFT with NdScO₃ ending in O, Nd₂O₄ at 1.3 Å, Nd₂ at 1.6 Å, O₃ at 2.9 Å (the cut goes through a plane of O₃, and leaves it partly filled, with O), which ranks 1.26 J/m² behind: electron barrier 2.42 eV, hole barrier 3.70 eV, dipole +1.77 eV and work of separation 1.67 J/m², with a bare ionisation energy of 6.32 eV for NdScO₃ and Cr–O nearest across (its joined cell's furthest atom, of O, moved 0.82 Å)"], "bonding": "shortest distance across 1.90 Å (Cr–O, the film's atom first); contacts within 1.17 times their covalent radii and 0.7 Å of both atoms' shortest: Cr–O 10.9 per nm² at 1.90–2.19 Å, B–Sc 6.2 per nm² at 2.49–2.50 Å, Cr–Sc 12.4 per nm² at 2.78–2.86 Å", "structure": {"cell_A": [[8.004, 0.0, 0.0], [0.0, 8.039, 0.0], [0.0, 0.0, 44.8]], "symbols": "O Nd Nd O O O O Nd Nd O O O O Sc Sc Sc Sc O O O O Nd Nd O O O O Nd Nd O O O O Sc Sc Sc Sc O O O O Nd Nd O O O O Nd Nd O O O O Sc Sc Sc Sc O O O O Nd Nd O O O O Nd Nd O O O O Sc Sc Sc Sc O O O O Nd Nd O O O O Nd Nd O O O O Sc Sc Sc Sc O O O Cr B B Cr Cr B B Cr Cr B B Cr Cr B B Cr Cr B B Cr Cr B B Cr Cr B B Cr Cr B B Cr Cr B B Cr Cr B B Cr Cr B B Cr Cr B B Cr Cr B B Cr Cr B B Cr Cr B B Cr Cr B B Cr Cr B B Cr Cr B B Cr Cr B B Cr Cr B B Cr Cr B B Cr Cr B B Cr Cr B B Cr Cr B B Cr", "substrate_atoms": 100, "positions_from_the_learned_potential_A": [[2.0, 2.74, 6.77], [2.0, 4.78, 7.61], [2.0, 0.82, 7.8], [4.56, 3.76, 8.07], [7.45, 3.77, 8.07], [3.64, 6.89, 7.91], [0.36, 6.88, 7.91], [6.0, 1.87, 8.23], [6.0, 5.59, 8.22], [6.0, 7.78, 9.41], [3.63, 1.43, 9.51], [0.38, 1.43, 9.51], [2.0, 4.02, 9.77], [8.0, 7.44, 9.91], [0.01, 3.46, 10.04], [3.99, 3.47, 10.04], [4.01, 7.44, 9.91], [6.0, 2.84, 10.31], [4.48, 5.46, 10.4], [7.54, 5.46, 10.41], [2.0, 7.27, 10.49], [2.0, 1.31, 11.77], [2.0, 5.33, 11.88], [4.4, 7.88, 12.03], [7.61, 7.88, 12.03], [3.57, 3.1, 12.05], [0.43, 3.1, 12.06], [6.01, 5.76, 12.19], [6.01, 1.6, 12.3], [6.0, 3.8, 13.48], [3.54, 5.54, 13.66], [0.46, 5.54, 13.66], [2.0, 0.11, 13.8], [0.0, 3.54, 14.08], [0.0, 7.56, 14.08], [4.0, 7.56, 14.08], [4.0, 3.54, 14.08], [6.0, 6.98, 14.35], [4.46, 1.54, 14.49], [7.55, 1.54, 14.49], [2.0, 3.29, 14.67], [2.0, 5.46, 15.8], [2.0, 1.32, 15.92], [4.46, 4.04, 16.08], [7.55, 4.04, 16.08], [3.54, 7.23, 16.09], [0.46, 7.23, 16.09], [6.0, 1.91, 16.25], [6.0, 5.81, 16.37], [6.0, 7.98, 17.49], [3.54, 1.68, 17.68], [0.46, 1.68, 17.68], [2.0, 4.29, 17.82], [0.0, 7.72, 18.09], [0.0, 3.7, 18.09], [4.0, 3.7, 18.09], [4.0, 7.72, 18.09], [6.0, 3.11, 18.37], [4.46, 5.72, 18.51], [7.55, 5.72, 18.51], [2.0, 7.47, 18.69], [2.0, 1.59, 19.81], [2.0, 5.5, 19.93], [4.46, 0.18, 20.09], [7.55, 0.18, 20.09], [3.54, 3.37, 20.11], [0.46, 3.37, 20.11], [6.0, 6.09, 20.27], [6.0, 1.95, 20.39], [6.0, 4.12, 21.57], [3.57, 5.87, 21.78], [0.44, 5.86, 21.78], [2.0, 0.45, 21.87], [0.0, 3.84, 22.11], [0.02, 7.88, 22.14], [3.98, 7.88, 22.14], [4.0, 3.84, 22.11], [6.0, 7.36, 22.5], [4.44, 1.84, 22.53], [7.56, 1.84, 22.52], [2.0, 3.62, 22.69], [2.0, 5.72, 24.04], [2.0, 1.73, 24.04], [4.38, 4.17, 24.07], [7.62, 4.17, 24.07], [3.44, 7.69, 24.15], [0.55, 7.69, 24.14], [6.0, 2.04, 24.34], [6.0, 5.9, 24.45], [6.0, 7.94, 26.02], [3.94, 1.87, 25.95], [0.07, 1.86, 25.95], [2.0, 3.96, 25.95], [0.07, 7.9, 26.12], [0.02, 3.89, 26.1], [3.98, 3.9, 26.1], [3.93, 7.9, 26.11], [6.01, 3.83, 26.18], [4.06, 5.91, 26.13], [7.95, 5.91, 26.12], [7.0, 0.87, 38.03], [7.0, 2.88, 37.58], [6.0, 1.88, 36.49], [6.0, 3.89, 35.82], [6.0, 1.88, 34.21], [6.0, 3.89, 33.57], [5.0, 2.88, 32.55], [7.0, 2.88, 31.92], [7.0, 0.88, 30.29], [7.01, 2.88, 29.64], [6.01, 1.87, 28.58], [6.0, 3.87, 28.07], [3.0, 0.87, 38.03], [3.0, 2.88, 37.58], [2.0, 1.88, 36.49], [2.0, 3.89, 35.82], [2.0, 1.88, 34.21], [2.0, 3.89, 33.57], [1.0, 2.88, 32.55], [3.0, 2.88, 31.92], [3.01, 0.89, 30.31], [3.0, 2.88, 29.64], [2.0, 1.88, 28.59], [2.0, 3.9, 28.04], [5.0, 6.9, 38.03], [5.0, 0.87, 37.58], [4.0, 7.91, 36.49], [4.0, 1.88, 35.82], [4.0, 7.91, 34.21], [4.0, 1.88, 33.57], [3.0, 0.87, 32.55], [5.0, 0.87, 31.92], [5.01, 6.91, 30.3], [5.0, 0.88, 29.64], [4.0, 7.91, 28.6], [3.98, 1.87, 28.03], [7.0, 4.89, 38.03], [7.0, 6.9, 37.58], [6.0, 5.9, 36.49], [6.0, 7.91, 35.82], [6.0, 5.9, 34.21], [6.0, 7.91, 33.57], [5.0, 6.9, 32.55], [7.0, 6.9, 31.92], [7.01, 4.89, 30.29], [7.0, 6.91, 29.65], [6.0, 5.9, 28.6], [6.0, 7.92, 28.03], [1.0, 6.9, 38.03], [1.0, 0.87, 37.58], [0.0, 7.91, 36.49], [8.0, 1.88, 35.82], [0.0, 7.91, 34.21], [8.0, 1.88, 33.57], [7.0, 0.87, 32.55], [1.0, 0.87, 31.92], [0.99, 6.9, 30.32], [0.99, 0.89, 29.68], [8.0, 7.91, 28.6], [0.03, 1.87, 28.04], [3.0, 4.89, 38.03], [3.0, 6.9, 37.58], [2.0, 5.9, 36.49], [2.0, 7.91, 35.82], [2.0, 5.9, 34.21], [2.0, 7.91, 33.57], [1.0, 6.9, 32.55], [3.0, 6.9, 31.92], [3.0, 4.88, 30.3], [3.01, 6.89, 29.69], [2.0, 5.9, 28.61], [2.0, 7.91, 28.17], [5.0, 2.88, 38.03], [5.0, 4.89, 37.58], [4.0, 3.89, 36.49], [4.0, 5.9, 35.82], [4.0, 3.89, 34.21], [4.0, 5.9, 33.57], [3.0, 4.89, 32.55], [5.0, 4.89, 31.92], [5.0, 2.88, 30.29], [5.0, 4.9, 29.66], [4.0, 3.89, 28.59], [3.99, 5.92, 28.06], [1.0, 2.88, 38.03], [1.0, 4.89, 37.58], [0.0, 3.89, 36.49], [8.0, 5.9, 35.82], [0.0, 3.89, 34.21], [8.0, 5.9, 33.57], [7.0, 4.89, 32.55], [1.0, 4.89, 31.92], [1.0, 2.89, 30.29], [1.0, 4.9, 29.65], [0.01, 3.89, 28.59], [0.01, 5.91, 28.06]], "relaxed_positions_A": [[2.0, 2.74, 6.77], [2.0, 4.78, 7.61], [2.0, 0.82, 7.8], [4.56, 3.76, 8.07], [7.45, 3.77, 8.07], [3.64, 6.89, 7.91], [0.36, 6.88, 7.91], [6.0, 1.87, 8.23], [6.0, 5.59, 8.22], [6.0, 7.78, 9.41], [3.63, 1.43, 9.51], [0.38, 1.43, 9.51], [2.0, 4.02, 9.77], [8.0, 7.44, 9.91], [0.01, 3.46, 10.04], [3.99, 3.47, 10.04], [4.01, 7.44, 9.91], [6.0, 2.84, 10.31], [4.48, 5.46, 10.4], [7.54, 5.46, 10.41], [2.0, 7.27, 10.49], [2.0, 1.31, 11.77], [2.0, 5.33, 11.88], [4.4, 7.88, 12.03], [7.61, 7.88, 12.03], [3.57, 3.1, 12.05], [0.43, 3.1, 12.06], [6.01, 5.76, 12.19], [6.01, 1.6, 12.3], [6.0, 3.8, 13.48], [3.54, 5.54, 13.66], [0.46, 5.54, 13.66], [2.0, 0.11, 13.8], [0.0, 3.54, 14.08], [0.0, 7.56, 14.08], [4.0, 7.56, 14.08], [4.0, 3.54, 14.08], [6.0, 6.98, 14.35], [4.46, 1.54, 14.49], [7.55, 1.54, 14.49], [2.0, 3.29, 14.67], [2.0, 5.46, 15.8], [2.0, 1.32, 15.92], [4.46, 4.04, 16.08], [7.55, 4.04, 16.08], [3.54, 7.23, 16.09], [0.46, 7.23, 16.09], [6.0, 1.91, 16.25], [6.0, 5.81, 16.37], [6.0, 7.98, 17.49], [3.54, 1.68, 17.68], [0.46, 1.68, 17.68], [2.0, 4.29, 17.82], [0.0, 7.72, 18.09], [0.0, 3.7, 18.09], [4.0, 3.7, 18.09], [4.0, 7.72, 18.09], [6.0, 3.11, 18.37], [4.46, 5.72, 18.51], [7.55, 5.72, 18.51], [2.0, 7.47, 18.69], [2.0, 1.59, 19.81], [2.0, 5.5, 19.93], [4.46, 0.18, 20.09], [7.55, 0.18, 20.09], [3.54, 3.37, 20.11], [0.46, 3.37, 20.11], [6.0, 6.09, 20.27], [6.0, 1.95, 20.39], [6.0, 4.13, 21.49], [3.53, 5.86, 21.73], [0.47, 5.86, 21.73], [2.0, 0.52, 21.85], [0.0, 3.84, 22.08], [0.02, 7.88, 22.11], [3.98, 7.88, 22.11], [4.0, 3.84, 22.08], [6.0, 7.28, 22.47], [4.48, 1.84, 22.51], [7.52, 1.84, 22.51], [2.0, 3.61, 22.7], [2.0, 5.69, 23.97], [2.0, 1.7, 24.02], [4.43, 4.22, 24.03], [7.58, 4.22, 24.03], [3.41, 7.65, 24.1], [0.59, 7.66, 24.1], [6.0, 2.13, 24.32], [6.01, 5.92, 24.42], [6.01, 8.0, 25.9], [3.89, 1.88, 25.81], [0.1, 1.89, 25.81], [2.0, 4.03, 25.84], [0.04, 7.93, 26.04], [0.03, 3.92, 26.04], [3.98, 3.92, 26.04], [3.97, 7.92, 26.04], [6.0, 3.82, 26.13], [4.12, 5.93, 26.07], [7.93, 5.94, 26.07], [7.01, 0.9, 38.01], [7.01, 2.91, 37.56], [6.01, 1.9, 36.47], [6.01, 3.91, 35.8], [6.01, 1.9, 34.19], [6.0, 3.91, 33.55], [5.01, 2.91, 32.53], [7.0, 2.91, 31.87], [7.0, 0.9, 30.26], [7.02, 2.9, 29.58], [6.01, 1.9, 28.55], [6.01, 3.89, 28.03], [3.01, 0.9, 38.01], [3.01, 2.91, 37.56], [2.0, 1.9, 36.47], [2.0, 3.91, 35.8], [2.0, 1.9, 34.19], [2.0, 3.91, 33.55], [1.0, 2.91, 32.53], [3.0, 2.91, 31.87], [3.01, 0.91, 30.28], [3.01, 2.91, 29.57], [2.0, 1.91, 28.56], [2.01, 3.92, 28.0], [5.01, 6.93, 38.01], [5.01, 0.9, 37.56], [4.0, 7.93, 36.47], [4.0, 1.9, 35.8], [4.0, 7.93, 34.19], [4.0, 1.9, 33.55], [3.0, 0.9, 32.53], [5.01, 0.9, 31.88], [5.01, 6.93, 30.27], [5.0, 0.9, 29.57], [4.01, 7.93, 28.54], [3.98, 1.89, 27.99], [7.01, 4.92, 38.01], [7.01, 6.93, 37.56], [6.01, 5.92, 36.47], [6.01, 7.93, 35.8], [6.01, 5.92, 34.19], [6.0, 7.93, 33.55], [5.01, 6.93, 32.53], [7.01, 6.93, 31.88], [7.01, 4.92, 30.27], [7.0, 6.93, 29.59], [6.01, 5.92, 28.58], [6.0, 7.94, 28.0], [1.0, 6.93, 38.01], [1.0, 0.9, 37.56], [0.0, 7.93, 36.47], [8.01, 1.9, 35.8], [0.0, 7.93, 34.19], [8.01, 1.9, 33.55], [7.01, 0.9, 32.53], [1.01, 0.9, 31.88], [1.0, 6.93, 30.28], [0.99, 0.91, 29.61], [8.0, 7.94, 28.54], [0.03, 1.89, 27.99], [3.01, 4.92, 38.01], [3.01, 6.93, 37.56], [2.0, 5.92, 36.47], [2.0, 7.93, 35.8], [2.0, 5.92, 34.19], [2.0, 7.93, 33.55], [1.0, 6.93, 32.53], [3.0, 6.93, 31.88], [3.0, 4.91, 30.26], [3.01, 6.93, 29.62], [2.01, 5.93, 28.58], [2.0, 7.94, 28.12], [5.01, 2.91, 38.01], [5.01, 4.92, 37.56], [4.0, 3.91, 36.47], [4.0, 5.92, 35.8], [4.0, 3.91, 34.19], [4.0, 5.92, 33.55], [3.0, 4.92, 32.53], [5.01, 4.92, 31.87], [5.0, 2.9, 30.26], [5.0, 4.91, 29.59], [4.0, 3.91, 28.53], [4.0, 5.94, 28.02], [1.0, 2.91, 38.01], [1.0, 4.92, 37.56], [0.0, 3.91, 36.47], [8.01, 5.92, 35.8], [0.0, 3.91, 34.19], [8.01, 5.92, 33.55], [7.01, 4.92, 32.53], [1.0, 4.92, 31.88], [1.0, 2.91, 30.26], [1.0, 4.92, 29.58], [0.01, 3.91, 28.53], [0.01, 5.94, 28.02]], "largest_force_eV_per_A": 0.052}, "notes_on_the_results": {"warnings": ["NdScO₃'s bare levels, and so the dipole, are those of its partly filled plane, and may be far from a real surface's. So may the line-up, where the crystals hardly bond."]}, "run_times": ["structure search with the learned potential PET-MAD and D3 (196 atoms): 731 s on 16 vCPUs (AMD EPYC).", "r²SCAN+rVV10 potentials and edges of a bulk crystal in our DFT code (20 atoms): 8 s on 16 vCPUs (AMD EPYC).", "HSE06 band edges of a bulk crystal in our DFT code (20 atoms): 75 s on 60 vCPUs (AMD EPYC).", "r²SCAN+rVV10 relaxation of a slab in our DFT code, 7 runs (96 to 196 atoms): 60 to 860 s each on 16 vCPUs (AMD EPYC, Intel Xeon).", "r²SCAN+rVV10 single point of a slab in our DFT code, 7 runs (96 to 196 atoms): 65 to 528 s each on 16 vCPUs (AMD EPYC, Intel Xeon)."]}